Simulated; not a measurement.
{"series": "Core-level shifts of F in hexagonal La₂O₃", "what_changes": "its site, its partner and the charge", "about": "These values are gathered from the members' own records, and the series may have further members that aren't given here. A pair of members is compared in the methods that have both. The methods disagree on it if two put it in opposite orders, each by more than any stated margin, and it's otherwise too close to tell if one is within that margin. Signs are counted likewise. A percentage is null where the mean size is within the margin. Agreement between methods doesn't show that they're right.", "quantities": [{"quantity": "its F 1s shift, against the line of F_O(+1) in the same crystal, in eV", "methods_and_checks": ["Each is a ΔSCF shift in VASP, with a whole core hole, on r²SCAN's structure in a cell of 120 sites, and is positive for a higher binding energy. A small v is a vacancy. This method missed its lab check: r²SCAN's shifts of hosts' atoms were a mean 56% off those measured for the same bonds at surfaces, at interfaces and in films, mostly too large at charged defects and too small at neutral ones, and its shifts of guests were 89% off. That of Si–H in silicon had the wrong sign, and no metal's line was checked."], "members": [{"member": "Al_La–F_O(+1)", "note": "The F has 5 La at 2.56 to 2.88 Å and 6 O at 2.95 to 3.21 Å. The site of O that holds F is of kind 1 of 2, which has 6 La at 2.73 Å in the perfect crystal.", "r²SCAN": -0.35, "HSE06": -0.35, "PBEsol": -0.31}, {"member": "F_O–Ge_La(+2)", "note": "The F has 5 La at 2.54 to 2.88 Å and 6 O at 2.94 to 3.22 Å. The site of O that holds F is of kind 1 of 2, which has 6 La at 2.73 Å in the perfect crystal.", "r²SCAN": -0.29, "HSE06": -0.29, "PBEsol": -0.25}, {"member": "F_O–Ge_La(0)", "note": "The F has 3 La at 2.46 to 2.50 Å, 3 O at 2.81 to 3.09 Å and 1 Ge at 3.05 Å. The site of O that holds F is of kind 2 of 2, which has 4 La at 2.37 to 2.45 Å in the perfect crystal.", "r²SCAN": -0.65, "HSE06": -0.63, "PBEsol": -0.55}, {"member": "F_O–Hf_La(+2)", "note": "The F has 5 La at 2.64 to 2.76 Å, 6 O at 2.96 to 3.19 Å and 1 Hf at 3.24 Å. The site of O that holds F is of kind 1 of 2, which has 6 La at 2.73 Å in the perfect crystal.", "r²SCAN": -0.13, "HSE06": -0.14, "PBEsol": -0.11}, {"member": "F_O–N_O(-2)", "note": "The F has 6 La at 2.70 to 2.98 Å, 5 O at 2.96 to 3.10 Å and 1 N at 3.11 Å. The site of O that holds F is of kind 1 of 2, which has 6 La at 2.73 Å in the perfect crystal. The site of O that holds N is of kind 2 of 2, which has 4 La at 2.37 to 2.45 Å in the perfect crystal. With the hole the far atoms feel only part of the charge that they do of a hole in the perfect crystal (68% in r²SCAN, 66% in HSE06 and 65% in PBEsol). So some charge may have fallen towards that hole, or another final state may lie close by, and this shift is less sure.", "r²SCAN": -0.5, "HSE06": -0.55, "PBEsol": -0.48}, {"member": "F_O–N_O(0)", "note": "The F has 6 La at 2.75 to 2.87 Å, 5 O at 3.03 to 3.08 Å and 1 N at 3.18 Å. The site of O that holds F is of kind 1 of 2, which has 6 La at 2.73 Å in the perfect crystal. The site of O that holds N is of kind 2 of 2, which has 4 La at 2.37 to 2.45 Å in the perfect crystal.", "r²SCAN": -0.17, "HSE06": -0.19, "PBEsol": -0.16}, {"member": "F_O–Si_La(+2)", "note": "The F has 5 La at 2.55 to 2.87 Å and 6 O at 2.94 to 3.23 Å. The site of O that holds F is of kind 1 of 2, which has 6 La at 2.73 Å in the perfect crystal.", "r²SCAN": -0.27, "HSE06": -0.27, "PBEsol": -0.22}, {"member": "F_O–Si_La(0)", "note": "The F has 3 La at 2.46 to 2.50 Å and 3 O at 2.80 to 3.08 Å. The site of O that holds F is of kind 2 of 2, which has 4 La at 2.37 to 2.45 Å in the perfect crystal.", "r²SCAN": -0.71, "HSE06": -0.71, "PBEsol": -0.61}, {"member": "F_O–Sr_La(0)", "note": "The F has 5 La at 2.78 to 2.83 Å, 1 Sr at 2.80 Å and 6 O at 3.06 to 3.15 Å. The site of O that holds F is of kind 1 of 2, which has 6 La at 2.73 Å in the perfect crystal.", "r²SCAN": -0.16, "HSE06": -0.17, "PBEsol": -0.15}, {"member": "F_O–Y_La(+1)", "note": "The F has 5 La at 2.76 to 2.85 Å, 1 Y at 2.86 Å and 6 O at 3.01 to 3.12 Å. The site of O that holds F is of kind 1 of 2, which has 6 La at 2.73 Å in the perfect crystal.", "r²SCAN": -0.12, "HSE06": -0.14, "PBEsol": -0.12}, {"member": "F_O–Zr_La(+2)", "note": "The F has 5 La at 2.65 to 2.89 Å, 6 O at 2.96 to 3.18 Å and 1 Zr at 3.19 Å. The site of O that holds F is of kind 1 of 2, which has 6 La at 2.73 Å in the perfect crystal.", "r²SCAN": -0.13, "HSE06": -0.13, "PBEsol": -0.11}, {"member": "F_O–Zr_La(0)", "note": "The F has 5 La at 2.62 to 2.91 Å, 6 O at 2.95 to 3.20 Å and 1 Zr at 3.34 Å. The site of O that holds F is of kind 1 of 2, which has 6 La at 2.73 Å in the perfect crystal.", "r²SCAN": -0.43, "HSE06": -0.46, "PBEsol": -0.4}, {"member": "F_O–v_La(-2)", "note": "The F has 3 La at 2.47 to 2.50 Å and 3 O at 2.81 to 3.07 Å. The site of O that holds F is of kind 2 of 2, which has 4 La at 2.37 to 2.45 Å in the perfect crystal.", "r²SCAN": -0.85, "HSE06": -0.85, "PBEsol": -0.76}], "agreement": {"margin": 0.1, "all methods": {"on_each_member's_sign": {"agree": 13, "disagree": 0}, "on_each_pair's_order": {"agree": 56, "disagree": 0, "too_close_to_tell": 22}}, "HSE06 against r²SCAN": {"on_each_member's_sign": {"agree": 13, "disagree": 0}, "on_each_pair's_order": {"agree": 58, "disagree": 0, "too_close_to_tell": 20}, "mean_difference": -0.00923, "mean_absolute_difference_as_percent_of_the_mean_size": 3.4, "mean_absolute_difference_in_changes_between_members_as_percent_of_their_mean_size": 6.7}, "PBEsol against r²SCAN": {"on_each_member's_sign": {"agree": 13, "disagree": 0}, "on_each_pair's_order": {"agree": 56, "disagree": 0, "too_close_to_tell": 22}, "mean_difference": 0.0408, "mean_absolute_difference_as_percent_of_the_mean_size": 11.1, "mean_absolute_difference_in_changes_between_members_as_percent_of_their_mean_size": 13.8}}}]}